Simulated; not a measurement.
{"material": "Pnma NiSi(111) on R-3m KPrS₂(10-14)", "family": "metals on semiconductors and insulators", "design": {"substrate": "KPrS2", "film": "NiSi", "fit": 1}, "method": "One abrupt interface between two stoichiometric slabs in vacuum, at 0 K, with the film strained to the substrate. Indices are on the axes of each space group's standard setting. Each crystal was relaxed beforehand in r²SCAN+rVV10 in VASP. The learned potential PET-MAD ranked its faces and endings, and with D3 chose the arrangement, and but for magnetic metals and some other magnets set the film's thinning and inner displacements and each slab's far face, which DFT holds as they are. r²SCAN+rVV10 in our DFT code (PAW, 480 eV, dipole correction) relaxed up to 6 Å on each side of the interface, and the same atoms of each slab alone, for up to three pairs of endings. The values are those of the pair with the highest work of separation less the cost of its two cuts, which is the potential's less what the bare slabs gain in DFT. Band edges are those of the unstrained bulk crystals in HSE06, plus any spin–orbit shift from r²SCAN in VASP, lined up by the atoms' potentials in each slab's middle, and followed to the interface along any field there.", "check_against_measurements": {"summary": "The barriers were compared with published measurements on 249 pairs, whatever face was measured and with a pair's two barriers related by its measured gap, and were 0.45 eV off for electrons and 0.53 for holes (root mean square), with the largest misses on wide gaps. Their differences between two substrates under one metal beat predicting none, though for electrons only narrowly without the gaps of over 5 eV, but those between two metals on one substrate didn't: they were 0.44 eV off against 0.38, though 70% of those measured at 0.2 eV or more had the right sign. The works were compared with those of 62 pairs, mostly from liquid drops on ceramics or glass and then raised by 28% (the median by which the solid metals' calculated surface energies exceed their liquids' measured surface tensions), and were 0.76 J/m² too high on average, most of all on nitrides, SiC and diamond, and their differences were worse than predicting none (1.04 against 0.54 J/m²). The dipole is unchecked. Where two metals' barriers were calculated to differ by 0.65 eV or more, the measured difference was typically a third of that, so a ranking of metals is the calculation's, and may not hold in real contacts. The 25 electron barriers that were calculated at 0.6 eV or less, with 1.5 eV or more for holes, were 0.5 eV too low on average. About a fifth of the library was added after this comparison: most of its magnets, ordered alloys and semimetals, every crystal of over 24 atoms, and those with Pr, Nd or a noble gas. Eleven electron barriers with those metals, seven of them Cr's, were then 0.77 eV off, or 0.43 without Cr on BN, which was 2.2 eV too low. Three more were stopped unfinished.", "properties": {"electron barrier": {"bar": "missed, with an error in a change of substrate of 0.63 eV, against a bar of 0.40 and 1.31 for predicting no change", "least_change_taken_as_resolved": "0.65 eV"}, "hole barrier": {"bar": "missed, with an error in a change of substrate of 0.80 eV, against a bar of 0.40 and 1.71 for predicting no change", "least_change_taken_as_resolved": "0.8 eV"}}, "failed": {"a barrier's change between two metals on one substrate": "an error of 0.44 eV, against a bar of 0.40 and 0.38 for predicting no change", "work of separation": "an error in a change of 1.04 J/m², against a bar of 0.45 and 0.54 for predicting no change"}}, "known_limit": "Against measurements of liquid metals on crystals with a gap, this method's works of separation did worse than predicting no change. They are those of ideal, clean faces, and can be many times the measured ones, above all on diamond, SiC and nitrides.", "warnings": ["The 4f electrons of Pr are held in the core, as for a trivalent atom, by pslibrary's PAW files with an added f projector that was set by agreement with VASP.", "In real KPrS₂, 4f levels can lie inside this gap, which may then be narrower, and neither code has them.", "Nothing tests how far the two crystals would react in time, or whether this interface could be grown. Other faces, endings or oxygen contents can give very different values."], "substrate": {"formula": "KPrS2", "space_group": "R-3m", "lattice_lengths_A": [4.207, 4.207, 21.896], "face": "(10-14)", "cells_in_the_ending": 1, "outer_planes_before_relaxing": "KPrS, S at 0.3 Å", "on_the_relaxed_bare_face": "each element's outermost atom lies at a depth of 0.0 Å for S, 0.0 Å for K and 0.3 Å for Pr", "hse06_gap_eV": 3.08, "r2scan_rvv10_gap_without_spin_orbit_coupling_eV": 2.54, "spin_orbit_coupling_included": true, "bare_ionisation_energy_eV": 5.4, "bare_electron_affinity_eV": 2.32}, "film": {"formula": "NiSi", "space_group": "Pnma", "lattice_lengths_A": [5.109, 3.329, 5.567], "face": "(111)", "cells_in_the_ending": 1, "outer_planes_before_relaxing": "Ni₂, NiSi at 1.1 Å, NiSi₂ at 1.4 Å, Si at 1.8 Å", "on_the_relaxed_bare_face": "each element's outermost atom lies at a depth of 0.0 Å for Ni and 0.7 Å for Si", "note": "The lattice lengths are the unstrained crystal's, and the bare levels the strained film's.", "bare_work_function_eV": 4.51}, "fit": "3 cells of NiSi(111) on 3 of KPrS₂(10-14), with [1-21] along [3-2-1-1], in 110.7 Å² and 192 atoms; the film is strained by +0.7% and −3.5% in the plane and +1.0% along its normal", "values": {"electron_barrier_eV": 1.01, "hole_barrier_eV": 2.07, "work_of_separation_J_per_m2": 1.12, "shortest_distance_across_A": 2.18, "interface_dipole_eV": 1.18}, "standard_errors": {"work_of_separation_J_per_m2": 0.07, "electron_barrier_eV": 0.01, "hole_barrier_eV": 0.01, "interface_dipole_eV": 0.12, "shortest_distance_across_A": 0.03}, "definitions": {"electron_barrier_eV": "The substrate's conduction edge less the Fermi level.", "hole_barrier_eV": "The Fermi level less the substrate's valence edge.", "work_of_separation_J_per_m2": "The energy to part the interface into two relaxed slabs, with the film still strained.", "shortest_distance_across_A": "The shortest distance between an atom of the substrate and one of the film.", "interface_dipole_eV": "How far joining raises the film's levels against the substrate's, from where a common vacuum level puts them.", "standard_errors": "Rough allowances for tied endings, a field in a slab, charge in r²SCAN's bands or a semimetal's gap on the k-mesh. They aren't statistical, and leave out the method's own error."}, "search": ["the learned potential PET-MAD, with D3's dispersion, relaxed 48 placings of 3 pairs of endings, and has a work of separation of 1.22 J/m² for this one", "KPrS₂ ends, before relaxing and in one cell of its face, in KPrS, S at 0.3 Å", "NiSi ends, before relaxing and in one cell of its face, in Ni₂, NiSi at 1.1 Å, NiSi₂ at 1.4 Å, Si at 1.8 Å", "the potential has no spin, and was given La in place of Pr"], "other_endings": ["in the same DFT with NiSi ending in Ni, NiSi at 0.8 Å, NiSi₂ at 1.2 Å, Si at 1.5 Å (the cut goes through a plane of Ni₂, and leaves it partly filled, with Ni), which ranks 0.03 J/m² behind: electron barrier 1.00 eV, hole barrier 2.08 eV, dipole +1.42 eV and work of separation 0.98 J/m², with a bare work function of 4.73 eV for NiSi and Ni–S nearest across (its joined cell's furthest atom, of Ni, moved 0.83 Å)", "in the same DFT with NiSi ending in NiSi, NiSi₂ at 0.4 Å, Si at 0.8 Å, Ni₂ at 1.6 Å, which ranks 0.36 J/m² behind: electron barrier 1.23 eV, hole barrier 1.85 eV, dipole +1.27 eV and work of separation 0.77 J/m², with a bare work function of 4.82 eV for NiSi and Si–S nearest across (its joined cell's furthest atom, of Si, moved 1.19 Å)", "another pair of endings ties with the first, in this ranking or in the potential's alone, so its values could have come first"], "bonding": "shortest distance across 2.18 Å (Ni–S, the film's atom first); contacts within 1.17 times their covalent radii and 0.7 Å of both atoms' shortest: Ni–S 4.5 per nm² at 2.18–2.39 Å, Si–S 0.9 per nm² at 2.30 Å, Ni–Pr 3.6 per nm² at 2.73–3.63 Å, Ni–K 1.8 per nm² at 2.86–3.49 Å, Si–K 2.7 per nm² at 3.14–3.39 Å, Si–Pr 2.7 per nm² at 3.26–3.63 Å", "structure": {"cell_A": [[4.207, 8.768, 0.0], [-8.415, 8.768, 0.0], [0.0, 0.0, 43.2]], "symbols": "S K Pr S S K Pr S S K Pr S S K Pr S S K Pr S S K Pr S S K Pr S S K Pr S S K Pr S S K Pr S S K Pr S S K Pr S S K Pr S S K Pr S S K Pr S S K Pr S S K Pr S S K Pr S Si Ni Si Si Ni Si Ni Ni Si Ni Si Si Ni Si Ni Ni Si Ni Si Si Ni Si Ni Ni Si Ni Si Si Ni Si Ni Ni Si Ni Si Si Ni Si Ni Ni Si Ni Si Si Ni Si Ni Ni Si Ni Si Si Ni Si Ni Ni Si Ni Si Si Ni Si Ni Ni Si Ni Si Si Ni Si Ni Ni Si Ni Si Si Ni Si Ni Ni Si Ni Si Si Ni Si Ni Ni Si Ni Si Si Ni Si Ni Ni Si Ni Si Si Ni Si Ni Ni Si Ni Si Si Ni Si Ni Ni Si Ni Si Si Ni Si Ni Ni", "substrate_atoms": 72, "positions_from_the_learned_potential_A": [[0.0, 9.79, 7.17], [-6.31, 7.36, 7.24], [-2.1, 11.63, 7.42], [-4.21, 13.65, 7.46], [-2.1, 11.8, 10.23], [-0.0, 9.4, 10.34], [-4.21, 5.05, 10.33], [-6.32, 7.01, 10.49], [-4.21, 5.13, 13.26], [-2.1, 11.48, 13.41], [-6.31, 7.09, 13.41], [-4.21, 9.06, 13.56], [-6.31, 7.15, 16.29], [-4.21, 4.73, 16.44], [-0.0, 9.11, 16.44], [-2.1, 11.07, 16.6], [0.02, 9.19, 19.31], [-6.42, 6.8, 19.52], [-2.07, 11.2, 19.53], [-4.19, 13.07, 19.84], [-1.91, 11.25, 22.41], [-3.74, 8.73, 22.23], [-4.25, 12.93, 22.88], [-2.28, 15.34, 23.16], [-4.21, 9.79, 7.17], [2.11, 7.36, 7.24], [-6.31, 11.63, 7.42], [-0.0, 4.88, 7.46], [-6.31, 11.8, 10.23], [-4.21, 9.4, 10.34], [-4.21, 13.82, 10.33], [2.1, 7.01, 10.49], [-4.21, 13.9, 13.26], [-6.31, 11.48, 13.41], [2.1, 7.09, 13.41], [0.0, 0.29, 13.56], [2.1, 7.15, 16.29], [-4.21, 13.5, 16.44], [-4.21, 9.11, 16.44], [-6.31, 11.07, 16.6], [-4.16, 9.15, 19.29], [2.13, 6.69, 19.41], [-6.28, 11.08, 19.57], [0.04, 4.27, 19.64], [-6.12, 10.82, 22.51], [3.92, 8.93, 22.53], [-0.05, 4.45, 22.57], [2.19, 6.2, 22.38], [0.0, 1.02, 7.17], [-2.1, 7.36, 7.24], [-2.1, 2.86, 7.42], [-4.21, 4.88, 7.46], [-2.1, 3.03, 10.23], [-0.0, 0.63, 10.34], [-0.0, 5.05, 10.33], [-2.11, 7.01, 10.49], [-0.0, 5.13, 13.26], [-2.1, 2.71, 13.41], [-2.1, 7.09, 13.41], [0.0, 9.06, 13.56], [-2.1, 7.15, 16.29], [-0.0, 4.73, 16.44], [-0.0, 0.35, 16.44], [-2.1, 2.31, 16.6], [-0.06, 0.42, 19.37], [-2.03, 6.73, 19.36], [-2.14, 2.44, 19.51], [-4.26, 4.47, 19.66], [-2.34, 2.58, 22.43], [0.19, 8.69, 22.35], [-4.21, 4.78, 22.58], [-1.98, 6.41, 22.39], [-3.86, 5.21, 36.03], [-2.71, 7.1, 35.78], [-2.17, 11.73, 35.84], [-0.93, 3.51, 35.81], [-1.84, 14.03, 35.54], [0.57, 10.24, 35.41], [-0.24, 12.23, 34.66], [-2.29, 4.86, 34.34], [-3.16, 6.92, 33.61], [-0.61, 3.01, 33.44], [-1.39, 13.68, 33.29], [-1.77, 11.17, 33.24], [0.21, 10.14, 33.03], [-2.87, 3.31, 32.87], [-3.69, 5.37, 32.09], [-1.53, 6.77, 31.88], [-0.94, 3.0, 31.16], [-1.24, 10.79, 30.92], [-4.83, 6.84, 30.8], [-1.03, 13.09, 30.7], [0.99, 12.06, 30.58], [-2.11, 5.23, 30.35], [-2.92, 7.31, 29.64], [-2.15, 14.56, 29.38], [-1.58, 10.75, 28.6], [-0.46, 12.71, 28.33], [-2.67, 2.92, 28.3], [-4.42, 6.22, 28.29], [-2.44, 5.21, 28.05], [-2.71, 12.99, 27.93], [-0.75, 3.38, 27.16], [-0.02, 10.57, 26.85], [-0.82, 12.58, 25.96], [-4.02, 5.84, 26.04], [-2.23, 4.6, 25.61], [2.07, 10.87, 25.94], [-3.16, 12.81, 25.77], [-1.98, 14.7, 25.36], [-1.57, 10.92, 24.63], [0.78, 11.71, 24.46], [-5.26, 11.05, 36.03], [-4.11, 12.95, 35.78], [-7.78, 8.81, 35.84], [-2.33, 9.35, 35.81], [0.96, 2.34, 35.54], [-5.04, 7.32, 35.41], [-5.85, 9.31, 34.66], [-3.69, 10.7, 34.34], [-4.56, 12.77, 33.61], [-2.01, 8.85, 33.44], [-7.0, 10.76, 33.29], [-7.38, 8.25, 33.24], [-5.4, 7.21, 33.03], [-4.28, 9.15, 32.87], [-5.09, 11.21, 32.09], [-2.93, 12.61, 31.88], [-2.35, 8.85, 31.16], [-6.85, 7.87, 30.92], [-6.23, 12.68, 30.8], [-6.64, 10.16, 30.7], [-4.62, 9.14, 30.58], [-3.51, 11.08, 30.35], [-4.32, 13.15, 29.66], [0.64, 2.9, 29.42], [-7.22, 7.84, 28.66], [-6.05, 9.77, 28.47], [-4.06, 8.73, 28.24], [-5.83, 12.08, 28.29], [-3.83, 11.05, 28.06], [0.1, 1.33, 27.99], [-2.25, 9.25, 27.0], [-5.63, 7.57, 27.0], [-6.42, 9.65, 26.23], [-5.41, 11.69, 26.08], [-3.53, 10.59, 25.62], [-3.91, 8.12, 25.58], [-0.26, 1.0, 25.84], [0.83, 2.97, 25.44], [-7.0, 7.97, 24.9], [-5.19, 9.79, 24.4], [1.75, 8.13, 36.03], [2.9, 10.03, 35.78], [-0.77, 5.89, 35.84], [-3.73, 15.2, 35.81], [-0.44, 8.18, 35.54], [1.97, 4.4, 35.41], [1.16, 6.39, 34.66], [3.32, 7.78, 34.34], [2.45, 9.84, 33.61], [-3.41, 14.7, 33.44], [0.02, 7.84, 33.29], [-0.37, 5.33, 33.24], [1.61, 4.29, 33.03], [2.74, 6.23, 32.87], [1.92, 8.29, 32.09], [-0.13, 0.92, 31.88], [-3.75, 14.69, 31.16], [0.16, 4.94, 30.92], [0.78, 9.76, 30.8], [0.37, 7.24, 30.7], [2.39, 6.21, 30.58], [3.5, 8.16, 30.35], [2.68, 10.23, 29.67], [-0.76, 8.7, 29.37], [-0.2, 4.97, 28.65], [0.92, 6.9, 28.37], [-5.47, 14.63, 28.3], [1.16, 9.18, 28.22], [3.18, 8.15, 28.05], [-1.39, 7.2, 27.81], [-3.57, 15.05, 27.1], [1.41, 4.71, 26.99], [0.46, 6.79, 26.08], [1.61, 8.69, 25.97], [3.55, 7.58, 25.65], [-5.11, 13.91, 25.83], [-1.83, 6.97, 25.59], [-0.64, 8.96, 25.36], [-0.13, 4.93, 25.11], [2.04, 6.38, 24.53]], "relaxed_positions_A": [[0.0, 9.79, 7.17], [-6.31, 7.36, 7.24], [-2.1, 11.63, 7.42], [-4.21, 13.65, 7.46], [-2.1, 11.8, 10.23], [-0.0, 9.4, 10.34], [-4.21, 5.05, 10.33], [-6.32, 7.01, 10.49], [-4.21, 5.13, 13.26], [-2.1, 11.48, 13.41], [-6.31, 7.09, 13.41], [-4.21, 9.06, 13.56], [-6.31, 7.15, 16.29], [-4.21, 4.73, 16.44], [0.0, 9.11, 16.44], [-2.1, 11.07, 16.6], [0.0, 9.16, 19.29], [-6.41, 6.77, 19.52], [-2.11, 11.14, 19.49], [-4.2, 13.03, 19.82], [-1.96, 11.17, 22.37], [-3.8, 8.65, 22.22], [-4.28, 12.85, 22.84], [-2.29, 15.23, 23.16], [-4.21, 9.79, 7.17], [2.11, 7.36, 7.24], [-6.31, 11.63, 7.42], [-0.0, 4.88, 7.46], [-6.31, 11.8, 10.23], [-4.21, 9.4, 10.34], [-4.21, 13.82, 10.33], [2.1, 7.01, 10.49], [-4.21, 13.9, 13.26], [-6.31, 11.48, 13.41], [2.1, 7.09, 13.41], [0.0, 0.29, 13.56], [2.1, 7.15, 16.29], [-4.21, 13.5, 16.44], [-4.21, 9.11, 16.44], [-6.31, 11.07, 16.6], [-4.18, 9.12, 19.26], [2.12, 6.66, 19.4], [-6.28, 11.07, 19.54], [0.04, 4.22, 19.63], [-6.14, 10.76, 22.44], [3.93, 8.84, 22.5], [-0.11, 4.39, 22.51], [2.16, 6.12, 22.38], [0.0, 1.02, 7.17], [-2.1, 7.36, 7.24], [-2.1, 2.86, 7.42], [-4.21, 4.88, 7.46], [-2.1, 3.03, 10.23], [-0.0, 0.63, 10.34], [-0.0, 5.05, 10.33], [-2.11, 7.01, 10.49], [0.0, 5.13, 13.26], [-2.1, 2.71, 13.41], [-2.1, 7.09, 13.41], [0.0, 9.06, 13.56], [-2.1, 7.15, 16.29], [0.0, 4.73, 16.44], [0.0, 0.35, 16.44], [-2.1, 2.31, 16.6], [-0.05, 0.4, 19.34], [-2.05, 6.68, 19.29], [-2.15, 2.38, 19.48], [-4.27, 4.38, 19.58], [-2.36, 2.49, 22.38], [0.11, 8.61, 22.32], [-4.26, 4.65, 22.42], [-2.05, 6.29, 22.25], [-3.84, 5.22, 36.07], [-2.69, 7.11, 35.81], [-2.15, 11.74, 35.88], [-0.91, 3.51, 35.85], [-1.82, 14.04, 35.58], [0.59, 10.25, 35.45], [-0.22, 12.24, 34.7], [-2.27, 4.86, 34.38], [-3.14, 6.93, 33.65], [-0.59, 3.02, 33.47], [-1.37, 13.69, 33.33], [-1.75, 11.18, 33.28], [0.23, 10.14, 33.07], [-2.85, 3.31, 32.91], [-3.67, 5.38, 32.13], [-1.51, 6.77, 31.91], [-0.92, 3.01, 31.19], [-1.22, 10.79, 30.96], [-4.81, 6.84, 30.83], [-1.01, 13.09, 30.74], [1.01, 12.07, 30.62], [-2.09, 5.24, 30.38], [-2.9, 7.33, 29.68], [-2.14, 14.57, 29.41], [-1.56, 10.77, 28.61], [-0.45, 12.74, 28.32], [-2.66, 2.94, 28.32], [-4.4, 6.25, 28.32], [-2.41, 5.23, 28.06], [-2.73, 13.03, 27.96], [-0.73, 3.39, 27.19], [-0.02, 10.6, 26.85], [-0.79, 12.59, 25.89], [-4.02, 5.86, 26.08], [-2.24, 4.64, 25.52], [2.09, 10.95, 25.94], [-3.16, 12.82, 25.81], [-1.95, 14.69, 25.37], [-1.57, 10.9, 24.61], [0.82, 11.68, 24.41], [-5.24, 11.06, 36.07], [-4.09, 12.96, 35.81], [-7.76, 8.82, 35.88], [-2.31, 9.36, 35.85], [0.98, 2.35, 35.58], [-5.02, 7.33, 35.45], [-5.83, 9.31, 34.7], [-3.67, 10.71, 34.38], [-4.54, 12.77, 33.65], [-1.99, 8.86, 33.47], [-6.97, 10.77, 33.33], [-7.36, 8.25, 33.28], [-5.38, 7.22, 33.07], [-4.26, 9.16, 32.91], [-5.07, 11.22, 32.13], [-2.91, 12.62, 31.91], [-2.33, 8.85, 31.19], [-6.83, 7.87, 30.96], [-6.21, 12.69, 30.83], [-6.62, 10.17, 30.74], [-4.6, 9.14, 30.62], [-3.49, 11.09, 30.38], [-4.3, 13.16, 29.71], [0.65, 2.89, 29.46], [-7.21, 7.85, 28.68], [-6.04, 9.78, 28.51], [-4.04, 8.76, 28.26], [-5.82, 12.09, 28.31], [-3.81, 11.07, 28.05], [0.11, 1.35, 28.0], [-2.25, 9.27, 26.98], [-5.61, 7.61, 27.03], [-6.45, 9.69, 26.25], [-5.41, 11.72, 26.09], [-3.54, 10.62, 25.6], [-3.9, 8.13, 25.57], [-0.26, 1.05, 25.85], [0.84, 3.03, 25.41], [-6.96, 7.95, 24.96], [-5.23, 9.79, 24.43], [1.77, 8.14, 36.07], [2.92, 10.03, 35.81], [-0.75, 5.9, 35.88], [-3.71, 15.2, 35.85], [-0.42, 8.19, 35.58], [1.99, 4.41, 35.45], [1.18, 6.39, 34.7], [3.34, 7.79, 34.38], [2.47, 9.85, 33.65], [-3.39, 14.71, 33.47], [0.04, 7.84, 33.33], [-0.35, 5.33, 33.28], [1.63, 4.3, 33.07], [2.76, 6.23, 32.91], [1.94, 8.3, 32.13], [-0.1, 0.93, 31.91], [-3.73, 14.7, 31.19], [0.18, 4.95, 30.96], [0.8, 9.77, 30.83], [0.39, 7.25, 30.74], [2.41, 6.22, 30.62], [3.52, 8.16, 30.38], [2.68, 10.25, 29.68], [-0.74, 8.73, 29.42], [-0.18, 4.97, 28.67], [0.94, 6.89, 28.45], [-5.43, 14.64, 28.32], [1.16, 9.17, 28.21], [3.19, 8.16, 28.05], [-1.36, 7.23, 27.89], [-3.56, 15.09, 27.08], [1.44, 4.75, 27.01], [0.49, 6.84, 26.16], [1.61, 8.77, 25.96], [3.54, 7.63, 25.62], [-5.09, 13.93, 25.8], [-1.82, 7.01, 25.74], [-0.61, 8.96, 25.35], [-0.14, 5.01, 25.16], [2.0, 6.38, 24.55]], "largest_force_eV_per_A": 0.056}, "run_times": ["structure search with the learned potential PET-MAD and D3 (192 atoms): 406 s on 16 vCPUs (AMD EPYC).", "r²SCAN+rVV10 potentials and edges of a bulk crystal in our DFT code (4 atoms): 5 s on 16 vCPUs (AMD EPYC).", "HSE06 band edges of a bulk crystal in our DFT code (4 atoms): 12 s on 16 vCPUs (AMD EPYC).", "r²SCAN+rVV10 relaxation of a slab in our DFT code, 7 runs (72 to 192 atoms): 77 to 683 s each on 16 vCPUs (AMD EPYC).", "r²SCAN+rVV10 single point of a slab in our DFT code, 3 runs (192 atoms): 366 to 462 s each on 60 vCPUs (Intel Xeon).", "r²SCAN+rVV10 single point of a slab in our DFT code, 4 runs (72 to 120 atoms): 104 to 260 s each on 16 vCPUs (AMD EPYC, Intel Xeon)."]}